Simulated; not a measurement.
{"formula": "Pd2O2F3", "space_group": "C2/c", "property": "orbital make-up of the electronic states", "method": {"name": "r²SCAN, with Löwdin's projections of the states", "program": "our DFT code", "known_error": "In our tests on 61 crystals, our DFT code and VASP agreed within 0.05 eV on a centre and 1 point on a share nine times in ten, but another choice of orbitals often changes a share by 10 to 60% of itself, and typically moves a centre by 0.1 eV, or by 0.3 for an early metal's d and 0.7 for a metal's p."}, "notes": ["Our DFT code projects the states on free atoms' orbitals, made orthogonal by Löwdin's method, and our own script averages over energy, so counts and shares are approximate.", "A shell's centre is the mean energy of the middle 80% of its filled states, over all its element's atoms, and its marks are the means around their 10% and 90% points. Its count includes its share of the bonds, so a formally empty shell has one too.", "What a shell has below the lowest energy that is counted, as in the 2s bands of N, O and F, is left out, so its count can be short.", "Energies are from the Fermi level, and states are counted down to −12 eV. A shell may have gaps between its marks, so its centre is a mean and needn't be a level. Weight in a distant band can pull a mark far out, and the centre too.", "Densities of states are of both spins, and are converged to about 5%, except beside narrow peaks and in dips. Those at the Fermi level are averaged over about 0.1 eV, so beside a steep edge they take in its tail.", "The rest of the states lies in shells that aren't named, such as most elements' outer s, or in no orbital, as between the atoms. Most metals' empty p shells aren't projected on, so their neighbours' counts and shares take in part of that weight.", "The remaining notes are on the crystal's structure and ground state.", "Without a U, r²SCAN can turn an insulating oxide or halide with moments into a metal.", "r²SCAN can give a metal moments that are too large, or that the real one lacks, and can choose the wrong order."], "values": {"filled_shells": {"Pd 4d": {"electrons_per_atom": 7.9, "centre_eV": -3.97, "lower_mark_eV": -7.1, "upper_mark_eV": -1.2}, "O 2p": {"electrons_per_atom": 4.7, "centre_eV": -4.26, "lower_mark_eV": -7.2, "upper_mark_eV": -1.0}, "F 2p": {"electrons_per_atom": 5.5, "centre_eV": -4.44, "lower_mark_eV": -6.9, "upper_mark_eV": -2.1}}, "states_at_the_fermi_level_per_eV_per_atom": 0.19, "mean_states_per_eV_per_atom_in_ranges_from_the_fermi_level": {"−1.5 to 0 eV": 0.45, "−0.3 to 0 eV": 0.3, "0 to 0.3 eV": 0.18, "0 to 1.5 eV": 0.36}, "shares_at_the_fermi_level_percent": {"Pd 4d": 54, "F 2p": 19, "O 2p": 17, "the rest": 9}, "states_at_the_fermi_level_per_eV_per_atom_of_its_element": {"Pd 4d": 0.35, "O 2p": 0.11, "F 2p": 0.083}}, "structure": {"cell": {"a": 12.602, "b": 4.668, "c": 5.512, "beta": 101.16}, "sites": [["Pd", "8f", 0.1501, 0.2411, 0.2915], ["O", "8f", 0.1996, 0.1055, 0.6381], ["F", "4e", 0, 0.0677, 0.25], ["F", "8f", 0.0978, 0.4124, 0.9526]], "relaxed_in": "r²SCAN", "starting_structure": "a guess, made by putting other elements into another crystal's structure, and relaxing or resizing it with learned potentials"}, "ground_state": {"method": "r²SCAN", "program": "our DFT code", "energy_above_hull_meV_per_atom": 0, "magnetic_order": "antiferromagnetic"}, "notes_on_the_results": {"notes": ["Within 1.5 eV of the Fermi level the density of states, per eV and atom and averaged over about 0.1 eV, is highest (1.01) at −1.00 eV. It stays above half of that from −1.28 to −0.78 eV. Unaveraged, it is under 0.002, as in a gap or a very light band, from about −0.72 to −0.47 eV."]}, "run_times": {"this_property": ["Our DFT code, r²SCAN single point with density of states (28 atoms, 168 k-points, 1,008-point k-mesh for the density of states, spin-polarised): 3.7 min on 16 vCPUs (AMD EPYC)."]}}